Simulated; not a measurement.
{"series": "Local modes of O_i–O_i in Hf₀.₅Zr₀.₅O₂ in hafnia's polar orthorhombic form, with Hf and Zr in alternate (001) planes, by charge", "what_changes": "the charge", "about": "These values are gathered from the members' own records, and the series may have further members that aren't given here. A pair of members is compared in the methods that have both. The methods disagree on it if two put it in opposite orders, each by more than any stated margin, and it's otherwise too close to tell if one is within that margin. Signs are counted likewise. A percentage is null where the mean size is within the margin. Agreement between methods doesn't show that they're right.", "quantities": [{"quantity": "the harmonic wavenumber of the highest local vibrational mode of the defect's light atoms and their neighbours, in cm⁻¹", "methods_and_checks": ["Plane-wave PAW DFT in VASP, by finite displacements, in cells of 64 to 224 sites. Each method relaxes the defect itself, on one fixed lattice. A mode counts as local only outside the host's phonon bands, so a defect with none may still vibrate faster than one whose mode lies in a gap between them. Another method's value is for the mode that is highest in r²SCAN, though it may not be that method's own highest. It's r²SCAN's value times their ratio, which may be from a smaller cell or fewer k-points. A small v is a vacancy. For modes of heavier atoms, r²SCAN passed a check against 45 measured lines in semiconductors, with none in an oxide. It found no mode for one. Its harmonic values of the rest were 2.0% off on average and 9% at worst, and its changes between defects in one host were 8% off, with the right sign in 269 of the 270 that were over 3%. HSE06 was about 2% off, and PBEsol and RPBE 3 to 4% too low."], "members": [{"member": "0", "note": "In r²SCAN it lies 20% above the host's phonon bands. The light atom with the largest share is O (41%), which is nearest to O at 1.45 Å and Zr at 2.10 Å. Its form may be metastable in r²SCAN.", "r²SCAN": 942.0, "HSE06": 1048.0, "PBEsol": 912.0, "RPBE": 896.0}, {"member": "+2", "note": "In r²SCAN it lies 20% above the host's phonon bands. The light atom with the largest share is O (54%), which is nearest to O at 1.46 Å and Hf at 2.12 Å. Its form may be metastable in r²SCAN.", "r²SCAN": 942.0, "HSE06": 1029.0, "PBEsol": 924.0, "RPBE": 907.0}], "agreement": {"margin": 10.0, "all methods": {"on_each_member's_sign": {"agree": 2, "disagree": 0}, "on_each_pair's_order": {"agree": 0, "disagree": 1}}, "HSE06 against r²SCAN": {"on_each_member's_sign": {"agree": 2, "disagree": 0}, "on_each_pair's_order": {"agree": 0, "disagree": 0, "too_close_to_tell": 1}, "mean_difference": 96.5, "mean_absolute_difference_as_percent_of_the_mean_size": 10.2, "mean_absolute_difference_in_changes_between_members_as_percent_of_their_mean_size": null}, "PBEsol against r²SCAN": {"on_each_member's_sign": {"agree": 2, "disagree": 0}, "on_each_pair's_order": {"agree": 0, "disagree": 0, "too_close_to_tell": 1}, "mean_difference": -24.0, "mean_absolute_difference_as_percent_of_the_mean_size": 2.5, "mean_absolute_difference_in_changes_between_members_as_percent_of_their_mean_size": null}, "RPBE against r²SCAN": {"on_each_member's_sign": {"agree": 2, "disagree": 0}, "on_each_pair's_order": {"agree": 0, "disagree": 0, "too_close_to_tell": 1}, "mean_difference": -40.5, "mean_absolute_difference_as_percent_of_the_mean_size": 4.3, "mean_absolute_difference_in_changes_between_members_as_percent_of_their_mean_size": null}}}]}